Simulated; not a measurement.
{"material": "P6₃/mmc InGaO₃(0001) on P-6m2 InSe(0001)", "family": "junctions of semiconductors and insulators", "design": {"substrate": "InSe P-6m2", "film": "InGaO3", "fit": 1}, "method": "One abrupt interface between two stoichiometric slabs in vacuum, at 0 K, with the film strained to the substrate. Indices are on the axes of each space group's standard setting. Each crystal was relaxed beforehand in r²SCAN+rVV10 in VASP. The learned potential PET-MAD ranked its faces and endings, and with D3 chose the arrangement, and but for magnetic metals and some other magnets set the film's thinning and inner displacements and each slab's far face, which DFT holds as they are. r²SCAN+rVV10 in our DFT code (PAW, 480 eV, dipole correction) relaxed up to 6 Å on each side of the interface, and the same atoms of each slab alone, for up to three pairs of endings. The values are those of the pair with the highest work of separation less the cost of its two cuts, which is the potential's less what the bare slabs gain in DFT. Band edges are those of the unstrained bulk crystals in HSE06, plus any spin–orbit shift from r²SCAN in VASP, lined up by the atoms' potentials in each slab's middle, and followed to the interface along any field there.", "check_against_measurements": {"summary": "The valence offsets were compared with published measurements on 103 pairs, whatever face was measured, and the conduction offsets on 40, many of them derived from measured gaps. They were 0.91 and 0.93 eV off (root mean square). Half of the valence offsets were within 0.38 eV, but 19 missed by over 1 eV, and the worst by 3.9 eV. Sorted afterwards, those with a face that is said to be made neutral by a partly filled plane, or with a warning of a field, did no better than predicting no change, and those with a gap of over 6 eV were about 1.2 eV off. The work and the dipole are unchecked. About a fifth of the library was added after this comparison: most of its magnets, ordered alloys and semimetals, every crystal of over 24 atoms, and those with Pr, Nd or a noble gas.", "properties": {"valence offset": {"bar": "missed, with a mean error in a change of 0.92 eV, against a bar of 0.35 and 1.76 for predicting no change", "least_change_taken_as_resolved": "0.95 eV"}, "conduction offset": {"bar": "missed, with a mean error in a change of 0.70 eV, against a bar of 0.35 and 1.42 for predicting no change", "least_change_taken_as_resolved": "0.95 eV"}}}, "warnings": ["Nothing tests how far the two crystals would react in time, or whether this interface could be grown. Other faces, endings or oxygen contents can give very different values."], "caution": "Some of these results are doubtful; see the notes after them.", "substrate": {"formula": "InSe", "space_group": "P-6m2", "lattice_lengths_A": [4.026, 4.026, 16.891], "face": "(0001)", "cells_in_the_ending": 1, "outer_planes_before_relaxing": "Se, In at 1.3 Å", "on_the_relaxed_bare_face": "each element's outermost atom lies at a depth of 0.0 Å for Se and 1.3 Å for In", "hse06_gap_eV": 1.1, "r2scan_rvv10_gap_without_spin_orbit_coupling_eV": 0.79, "spin_orbit_coupling_included": true, "bare_ionisation_energy_eV": 5.66, "bare_electron_affinity_eV": 4.56}, "film": {"formula": "InGaO3", "space_group": "P6_3/mmc", "lattice_lengths_A": [3.322, 3.322, 12.027], "face": "(0001)", "cells_in_the_ending": 2, "outer_planes_before_relaxing": "GaO, O₂ at 2.0 Å", "on_the_relaxed_bare_face": "each element's outermost atom lies at a depth of 0.0 Å for O, 0.6 Å for Ga and 3.4 Å for In", "note": "The lattice lengths are the unstrained crystal's, and the bare levels the strained film's.", "hse06_gap_eV": 3.3, "r2scan_rvv10_gap_without_spin_orbit_coupling_eV": 2.19, "spin_orbit_coupling_included": true, "bare_ionisation_energy_eV": 7.6, "bare_electron_affinity_eV": 4.3}, "fit": "4 cells of InGaO₃(0001) on 3 of InSe(0001), with [2-1-10] along [1-100], in 42.1 Å² and 108 atoms; the film is strained by +5.0% and +5.0% in the plane and −4.6% along its normal", "values": {"valence_offset_eV": -1.33, "conduction_offset_eV": 0.86, "work_of_separation_J_per_m2": 0.29, "shortest_distance_across_A": 3.04, "interface_dipole_eV": 0.61, "alignment": "straddling (type I), with the lower conduction edge in InSe and the higher valence edge in InSe"}, "standard_errors": {}, "definitions": {"valence_offset_eV": "The film's valence edge less the substrate's.", "conduction_offset_eV": "The film's conduction edge less the substrate's.", "work_of_separation_J_per_m2": "The energy to part the interface into two relaxed slabs, with the film still strained.", "shortest_distance_across_A": "The shortest distance between an atom of the substrate and one of the film.", "interface_dipole_eV": "How far joining raises the film's levels against the substrate's, from where a common vacuum level puts them."}, "search": ["the learned potential PET-MAD, with D3's dispersion, relaxed 32 placings, and has a work of separation of 0.28 J/m² for this one", "InSe ends, before relaxing and in one cell of its face, in Se, In at 1.3 Å", "InGaO₃(0001) is made neutral by a partly filled outer plane, and ends, before relaxing and in 2 cells of its face, in GaO, O₂ at 2.0 Å"], "other_endings": [], "bonding": "shortest distance across 3.04 Å (O–Se, the film's atom first); contacts within 1.17 times their covalent radii and 0.7 Å of both atoms' shortest: none", "structure": {"cell_A": [[0.0, 6.973, 0.0], [-6.039, -3.487, 0.0], [0.0, 0.0, 64.8]], "symbols": "Se In In Se Se In In Se Se In In Se Se In In Se Se In In Se Se In In Se Se In In Se Se In In Se Se In In Se Se In In Se Se In In Se Se In In Se Ga O O O In In O O Ga O Ga O O O In In O O Ga O Ga O O O In In O O O Ga Ga O O O In In O O Ga O Ga O O O In In O O Ga O Ga O O O In In O O O Ga", "substrate_atoms": 48, "positions_from_the_learned_potential_A": [[-4.02, 0.01, 6.69], [-4.02, 2.33, 7.96], [-4.03, 2.32, 10.75], [-4.03, -0.0, 12.02], [-2.01, 1.16, 15.14], [-4.03, -0.0, 16.41], [-4.03, -0.0, 19.19], [-2.01, 1.16, 20.46], [-4.03, -0.0, 23.58], [-4.03, 2.32, 24.85], [-4.03, 2.32, 27.64], [-4.03, -0.0, 28.91], [-2.01, 1.16, 32.03], [-4.02, 0.0, 33.3], [-4.0, -0.04, 36.1], [-2.02, 1.14, 37.4], [-6.03, -3.48, 6.69], [-6.03, -1.16, 7.96], [0.0, 2.32, 10.75], [0.0, 0.0, 12.02], [-4.03, -2.32, 15.14], [0.0, 0.0, 16.41], [0.0, 0.0, 19.19], [-4.03, -2.32, 20.46], [0.0, 0.0, 23.58], [0.0, 2.32, 24.85], [0.0, 2.32, 27.64], [0.0, 0.0, 28.91], [-4.03, -2.32, 32.03], [-0.0, 0.01, 33.3], [-0.01, 0.01, 36.1], [-4.01, 4.63, 37.35], [-2.01, 3.49, 6.69], [-2.01, -1.16, 7.96], [-2.01, 5.81, 10.75], [-2.01, 3.49, 12.02], [0.0, 4.65, 15.14], [-2.01, 3.49, 16.41], [-2.01, 3.49, 19.19], [0.0, 4.65, 20.46], [-2.01, 3.49, 23.58], [-2.01, 5.81, 24.85], [-2.01, 5.81, 27.64], [-2.01, 3.49, 28.91], [0.0, 4.65, 32.03], [-2.02, 3.48, 33.28], [-2.04, 3.42, 36.07], [-0.02, 4.63, 37.25], [-1.16, 2.92, 57.49], [-1.21, 1.17, 58.11], [-3.89, 1.18, 55.55], [-0.94, 2.92, 55.69], [-4.85, 2.92, 54.67], [-1.95, 1.18, 54.56], [-2.86, -0.57, 53.64], [-5.97, -2.31, 53.7], [-2.91, -0.57, 51.76], [-4.92, 2.92, 51.76], [-5.93, -2.31, 51.76], [-1.9, 1.18, 51.76], [-2.91, -0.57, 49.86], [-5.93, -2.31, 49.86], [-4.92, 2.92, 48.89], [-1.9, 1.18, 48.89], [-3.92, 1.18, 47.93], [-0.9, 2.92, 47.93], [-3.92, 1.18, 46.03], [-4.92, 2.92, 46.03], [-0.9, 2.92, 46.03], [-1.9, 1.18, 46.03], [-3.96, 1.18, 44.15], [-0.86, 2.92, 44.09], [-4.88, 2.92, 43.24], [-1.97, 1.18, 43.12], [-2.94, -0.57, 42.24], [-5.88, -2.31, 42.11], [-5.53, 2.93, 39.7], [-5.58, -2.31, 40.33], [-1.16, -0.57, 57.49], [-1.21, 4.66, 58.11], [-3.89, 4.66, 55.55], [-0.94, 6.41, 55.69], [-4.85, -0.57, 54.67], [-1.95, 4.66, 54.56], [-2.86, 2.92, 53.64], [-5.97, 1.18, 53.7], [-2.91, 2.92, 51.76], [-4.92, -0.57, 51.76], [-5.93, 1.18, 51.76], [-1.9, 4.66, 51.76], [-2.91, 2.92, 49.86], [-5.93, 1.17, 49.86], [-4.92, -0.57, 48.89], [-1.9, 4.66, 48.89], [-3.92, 4.66, 47.93], [-0.9, 6.41, 47.93], [-3.92, 4.66, 46.03], [-4.92, -0.57, 46.03], [-0.9, 6.41, 46.03], [-1.9, 4.66, 46.03], [-3.96, 4.66, 44.15], [-0.86, 6.4, 44.09], [-4.88, -0.57, 43.23], [-1.97, 4.67, 43.12], [-2.94, 2.92, 42.24], [-5.88, 1.17, 42.08], [-5.52, -0.59, 39.7], [-5.63, 1.17, 40.29]], "relaxed_positions_A": [[-4.02, 0.01, 6.69], [-4.02, 2.33, 7.96], [-4.03, 2.32, 10.75], [-4.03, 0.0, 12.02], [-2.01, 1.16, 15.14], [-4.03, 0.0, 16.41], [-4.03, 0.0, 19.19], [-2.01, 1.16, 20.46], [-4.03, 0.0, 23.58], [-4.03, 2.32, 24.85], [-4.03, 2.32, 27.64], [-4.03, 0.0, 28.91], [-2.01, 1.16, 32.03], [-4.02, 0.0, 33.3], [-3.99, -0.03, 36.09], [-2.02, 1.15, 37.41], [-6.03, -3.48, 6.69], [-6.03, -1.16, 7.96], [0.0, 2.32, 10.75], [0.0, 0.0, 12.02], [-4.03, -2.32, 15.14], [0.0, 0.0, 16.41], [0.0, 0.0, 19.19], [-4.03, -2.32, 20.46], [0.0, 0.0, 23.58], [0.0, 2.32, 24.85], [0.0, 2.32, 27.64], [0.0, 0.0, 28.91], [-4.03, -2.32, 32.03], [-0.0, 0.01, 33.31], [-0.01, 0.02, 36.1], [-4.01, 4.64, 37.35], [-2.01, 3.49, 6.69], [-2.01, -1.16, 7.96], [-2.01, 5.81, 10.75], [-2.01, 3.49, 12.02], [0.0, 4.65, 15.14], [-2.01, 3.49, 16.41], [-2.01, 3.49, 19.19], [0.0, 4.65, 20.46], [-2.01, 3.49, 23.58], [-2.01, 5.81, 24.85], [-2.01, 5.81, 27.64], [-2.01, 3.49, 28.91], [0.0, 4.65, 32.03], [-2.02, 3.48, 33.28], [-2.04, 3.43, 36.07], [-0.02, 4.64, 37.25], [-1.17, 2.92, 57.46], [-1.22, 1.17, 58.08], [-3.89, 1.17, 55.52], [-0.94, 2.92, 55.66], [-4.86, 2.92, 54.64], [-1.95, 1.17, 54.53], [-2.87, -0.57, 53.61], [-5.97, -2.31, 53.67], [-2.91, -0.57, 51.73], [-4.93, 2.92, 51.73], [-5.93, -2.31, 51.73], [-1.91, 1.17, 51.73], [-2.91, -0.57, 49.83], [-5.93, -2.32, 49.83], [-4.93, 2.92, 48.86], [-1.91, 1.17, 48.86], [-3.92, 1.17, 47.9], [-0.9, 2.92, 47.9], [-3.92, 1.17, 46.0], [-4.93, 2.92, 46.0], [-0.9, 2.92, 46.0], [-1.91, 1.17, 46.0], [-3.96, 1.17, 44.12], [-0.86, 2.92, 44.07], [-4.88, 2.92, 43.21], [-1.98, 1.17, 43.09], [-2.95, -0.57, 42.21], [-5.89, -2.31, 42.09], [-5.51, 2.93, 39.69], [-5.56, -2.32, 40.32], [-1.17, -0.57, 57.46], [-1.22, 4.66, 58.08], [-3.89, 4.66, 55.52], [-0.94, 6.4, 55.66], [-4.86, -0.57, 54.64], [-1.95, 4.66, 54.53], [-2.87, 2.92, 53.61], [-5.97, 1.17, 53.67], [-2.91, 2.92, 51.73], [-4.93, -0.57, 51.73], [-5.93, 1.17, 51.73], [-1.91, 4.66, 51.73], [-2.91, 2.91, 49.83], [-5.93, 1.17, 49.83], [-4.93, -0.57, 48.86], [-1.91, 4.66, 48.86], [-3.92, 4.66, 47.9], [-0.9, 6.4, 47.9], [-3.92, 4.66, 46.0], [-4.93, -0.57, 46.0], [-0.9, 6.4, 46.0], [-1.91, 4.66, 46.0], [-3.96, 4.66, 44.13], [-0.86, 6.4, 44.07], [-4.88, -0.57, 43.21], [-1.97, 4.66, 43.09], [-2.95, 2.92, 42.21], [-5.89, 1.17, 42.06], [-5.51, -0.59, 39.69], [-5.61, 1.17, 40.27]], "largest_force_eV_per_A": 0.017}, "notes_on_the_results": {"warnings": ["In the slab of InGaO₃, the elements' potentials have shifted from the bulk's by amounts that differ by 0.37 eV, and their mean places its edges.", "InGaO₃'s bare levels, and so the dipole, are those of its partly filled plane, and may be far from a real surface's. So may the line-up, where the crystals hardly bond."]}, "run_times": ["structure search with the learned potential PET-MAD and D3 (108 atoms): 231 s on 16 vCPUs (AMD EPYC).", "r²SCAN+rVV10 potentials and edges of a bulk crystal in our DFT code, 2 runs (8 to 10 atoms): 6 to 7 s each on 16 vCPUs (AMD EPYC).", "HSE06 band edges of a bulk crystal in our DFT code, 2 runs (8 to 10 atoms): 8 to 10 s each on 16 vCPUs (AMD EPYC).", "r²SCAN+rVV10 relaxation of a slab in our DFT code, 3 runs (48 to 108 atoms): 99 to 310 s each on 16 vCPUs (AMD EPYC, Intel Xeon).", "r²SCAN+rVV10 single point of a slab in our DFT code, 3 runs (48 to 108 atoms): 43 to 244 s each on 16 vCPUs (Intel Xeon)."]}